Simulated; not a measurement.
{"material": "a (111) superlattice of rock-salt MgO and BeO, with 2 and 2 planes of cations in turn, stress-free", "wanted": "its permittivity, soft modes and gap, as a capacitor's dielectric", "method": "Plane-wave PAW PBEsol in VASP 6.6.1, at 600 eV, in a periodic cell of Mg₈Be₈O₁₆, after a search with the learned potential PET-MAD.", "no_result": "In PBEsol it relaxed into another structure. Its framework lost 20 of its 96 bonds and gained 2, and its cell stretched 20% more one way than another.", "run_times": ["a search with the learned potential PET-MAD, 3 runs (8 to 32 atoms): 26 to 203 s each on 16 vCPUs (AMD EPYC).", "PBEsol relaxation in VASP (32 atoms): 909 s on 32 vCPUs (AMD EPYC).", "PBEsol relaxation in VASP, 4 runs (8 to 16 atoms): 9 to 29 s each on 16 vCPUs (AMD EPYC, Intel Xeon).", "PBEsol forces on displaced atoms in VASP (16 atoms): 86 s on 16 vCPUs (AMD EPYC).", "r²SCAN+rVV10 relaxation in VASP, 2 runs (8 to 16 atoms): 57 to 439 s each on 16 vCPUs (AMD EPYC, Intel Xeon).", "PBEsol permittivity and Born charges by perturbation theory in VASP (16 atoms): 111 s on 16 vCPUs (Intel Xeon).", "r²SCAN+rVV10 forces on displaced atoms in VASP (16 atoms): 383 s on 16 vCPUs (AMD EPYC).", "LDA relaxation in VASP, 2 runs (8 to 16 atoms): 5 to 36 s each on 16 vCPUs (Intel Xeon).", "LDA forces on displaced atoms in VASP (16 atoms): 42 s on 16 vCPUs (AMD EPYC).", "PBEsol levels on a fine mesh in VASP, 2 runs (8 to 16 atoms): 25 to 38 s each on 16 vCPUs (AMD EPYC, Intel Xeon).", "HSE06 single point in VASP, 2 runs (8 to 16 atoms): 30 to 140 s each on 32 vCPUs (AMD EPYC)."]}